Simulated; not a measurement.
{"formula": "Ca2CmTaO6", "space_group": "Pc", "property": "magnetic ordering temperature, exchange couplings and magnons", "method": {"name": "r²SCAN fit to collinear orders' energies, with a classical Monte Carlo", "program": "The DFT code and UppASD 6.0.2", "known_error": "Our tests had too few crystals with such spins to give its error."}, "notes": ["These values belong to the calculated collinear order, which may well not be the real one, and another order would have others.", "The couplings are from the energies of collinear orders, with the relaxed crystal held. 17 runs were made, in cells of up to 40 atoms. The k-meshes have 16 to 36 points.", "The Curie–Weiss temperature is much rougher than an ordering temperature, and can have the wrong sign where couplings compete.", "With the same couplings, quantum spins S would have mean-field and Curie–Weiss temperatures (S + 1)/S times as large as these classical ones.", "The remaining notes are on the crystal's structure and ground state.", "Nearly all the compounds of Cm from which the hull is built are copies of like elements' compounds, so a missing competing phase is likelier than usual.", "In a wide-gap oxide of Ti, V, Nb, Ta, Mo or W, the gap in r²SCAN is typically 0 to 15% below the measured edge of absorption, by our tests.", "With spin–orbit coupling a gap in r²SCAN is usually too narrow, so it needn't be nearer the real one than the gap without.", "r²SCAN can choose the wrong magnetic order, or give one to a crystal that really has none."], "caution": "Some of these results are doubtful; see the notes after them.", "values": {"curie_temperature_K": null}, "structure": {"cell": {"a": 5.592, "b": 5.879, "c": 9.828, "beta": 124.34}, "sites": [["Ca", "2a", 0, 0.1953, 0], ["Ca", "2a", 0.2295, 0.2463, 0.7463], ["Cm", "2a", 0.4567, 0.3099, 0.4905], ["Ta", "2a", 0.7294, 0.2471, 0.2452], ["O", "2a", 0.0807, 0.0734, 0.3046], ["O", "2a", 0.3904, 0.428, 0.1938], ["O", "2a", 0.4944, 0.0392, 0.6741], ["O", "2a", 0.6207, 0.3049, 0.0179], ["O", "2a", 0.8325, 0.1909, 0.4751], ["O", "2a", 0.9812, 0.4741, 0.8209]], "relaxed_in": "r²SCAN", "starting_structure": "a guess, made by putting other elements into another crystal's structure, with its cell estimated from like compounds, by learned potentials and a fit to DFT's volumes"}, "ground_state": {"method": "r²SCAN", "program": "dft", "energy_above_hull_meV_per_atom": 0, "magnetic_order": "ferromagnetic", "kind_of_order_is_decided_in_this_method": false}, "notes_on_the_results": {"notes": ["Because of the f moments of Cm, none of the figures below is given as a value.", "They are fitted to E = −Σ J e·e over pairs of unit vectors, so a positive J favours parallel spins. There are 7 couplings, out to 8.1 Å, which take in those of longer bonds. Of the couplings, 1 is too small to tell from none, and taken as none. The fit has no separate term for 2 bonds within that reach, the shortest at 8.11 Å, so their couplings are either missing or taken in by others. The fit misses the energies by 0.00 meV per spin, where those energies span 0.25 meV per spin. The spins are Cm 7.0 μB, by the orders' net moments. Spin–orbit coupling is left out, and the functional describes the f moments of Cm badly, so what follows may be far from the truth. One of the orders lies 0.25 meV per spin below the calculated order.", "The chief couplings in meV, each with the first atom's number of such neighbours: Cm–Cm +0.02 (2 at 5.40 Å), +0.01 (2 at 5.42 Å), −0.05 (2 at 5.59 Å), −0.04 (2 at 5.88 Å), −0.03 (2 at 6.12 Å), −0.01 (2 at 6.14 Å).", "All of one atom's couplings add up to: Cm −0.22 meV.", "Cooled in UppASD, the model ends in another collinear order, 0.25 meV per spin below this order. In that state the Cm–Cm pairs at 5.59 Å that are parallel in this order have a mean cosine of −1.00, and the Cm–Cm pairs at 5.88 Å that are parallel in this order have a mean cosine of −1.00.", "In a classical Monte Carlo (UppASD) the cooled state orders at 0.71 K, against 1.0 K in mean field. That state isn't the collinear order that was calculated. The Curie–Weiss temperature is −0.87 K for these classical spins.", "The remaining notes are on the crystal's structure and ground state.", "The magnetic order is undecided, since the lowest states are too close to rank with confidence.", "The gap depends on the order: in r²SCAN and on the same k-points, another state, with opposed spins and no net moment, has a gap that is 0.20 eV wider."]}, "run_times": {"this_property": ["r²SCAN single point, 16 runs (spin-polarised): from 25 s (20 atoms, 36 k-points) to 89 s (40 atoms, 18 k-points) on 16 vCPUs, summing to 15 min.", "r²SCAN single point (20 atoms, 36 k-points, spin-polarised): 1.7 min on 4 vCPUs (Intel Xeon).", "UppASD, classical Heisenberg Monte Carlo temperature scan with the model's ground state (2 spins and 12 couplings per cell, supercells of some thousands of spins): 26 s on 16 vCPUs (AMD EPYC).", "Together these used 4.2 vCPU-hours."]}}